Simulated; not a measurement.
{"material": "P4₂/mnm GeO₂(100) on R-3 MgPdF₆(11-20)", "family": "junctions of semiconductors and insulators", "design": {"substrate": "MgPdF6", "film": "GeO2", "fit": 1}, "method": "One abrupt interface between two stoichiometric slabs in vacuum, at 0 K, with the film strained to the substrate. Indices are on the axes of each space group's standard setting. Each crystal was relaxed beforehand in r²SCAN+rVV10 in VASP. The learned potential PET-MAD ranked its faces and endings, and with D3 chose the arrangement, and but for magnetic metals and some other magnets set the film's thinning and inner displacements and each slab's far face, which DFT holds as they are. r²SCAN+rVV10 in our DFT code (PAW, 480 eV, dipole correction) relaxed up to 6 Å on each side of the interface, and the same atoms of each slab alone, for up to three pairs of endings. The values are those of the pair with the highest work of separation less the cost of its two cuts, which is the potential's less what the bare slabs gain in DFT. Band edges are those of the unstrained bulk crystals in HSE06, plus any spin–orbit shift from r²SCAN in VASP, lined up by the atoms' potentials in each slab's middle, and followed to the interface along any field there.", "check_against_measurements": {"summary": "The valence offsets were compared with published measurements on 103 pairs, whatever face was measured, and the conduction offsets on 40, many of them derived from measured gaps. They were 0.91 and 0.93 eV off (root mean square). Half of the valence offsets were within 0.38 eV, but 19 missed by over 1 eV, and the worst by 3.9 eV. Sorted afterwards, those with a face that is said to be made neutral by a partly filled plane, or with a warning of a field, did no better than predicting no change, and those with a gap of over 6 eV were about 1.2 eV off. The work and the dipole are unchecked. About a fifth of the library was added after this comparison: most of its magnets, ordered alloys and semimetals, every crystal of over 24 atoms, and those with Pr, Nd or a noble gas.", "properties": {"valence offset": {"bar": "missed, with a mean error in a change of 0.92 eV, against a bar of 0.35 and 1.76 for predicting no change", "least_change_taken_as_resolved": "0.95 eV"}, "conduction offset": {"bar": "missed, with a mean error in a change of 0.70 eV, against a bar of 0.35 and 1.42 for predicting no change", "least_change_taken_as_resolved": "0.95 eV"}}}, "known_limit": "Our DFT code often warns that a k-mesh, which is shifted off Γ, lacks the crystal's symmetry. For 107 bulk crystals with that warning, the HSE06 gaps were within 0.1 eV of VASP's. Its effect on the slabs is untested.", "warnings": ["Nothing tests how far the two crystals would react in time, or whether this interface could be grown. Other faces, endings or oxygen contents can give very different values."], "caution": "Some of these results are doubtful; see the notes after them.", "substrate": {"formula": "MgPdF6", "space_group": "R-3", "lattice_lengths_A": [4.859, 4.859, 13.521], "face": "(11-20)", "cells_in_the_ending": 1, "outer_planes_before_relaxing": "F, F₂ at 0.8 Å, MgPd at 1.6 Å, F₃ at 2.4 Å (the cut goes through a plane of F₃, and leaves it partly filled, with F)", "on_the_relaxed_bare_face": "each element's outermost atom lies at a depth of 0.0 Å for F, 1.5 Å for Pd and 1.9 Å for Mg", "hse06_gap_eV": 4.24, "r2scan_rvv10_gap_without_spin_orbit_coupling_eV": 2.47, "spin_orbit_coupling_included": true, "bare_ionisation_energy_eV": 11.3, "bare_electron_affinity_eV": 7.06}, "film": {"formula": "GeO2", "space_group": "P4_2/mnm", "lattice_lengths_A": [4.4, 4.4, 2.875], "face": "(100)", "cells_in_the_ending": 1, "outer_planes_before_relaxing": "O, Ge at 0.9 Å, O at 1.7 Å, O at 2.2 Å", "on_the_relaxed_bare_face": "each element's outermost atom lies at a depth of 0.0 Å for O and 1.0 Å for Ge", "note": "The lattice lengths are the unstrained crystal's, and the bare levels the strained film's.", "hse06_gap_eV": 3.75, "r2scan_rvv10_gap_without_spin_orbit_coupling_eV": 2.51, "spin_orbit_coupling_included": true, "bare_ionisation_energy_eV": 9.69, "bare_electron_affinity_eV": 5.94}, "fit": "3 cells of GeO₂(100) on 1 of MgPdF₆(11-20), with [011] along [1-10-1], in 37.9 Å² and 136 atoms; the film is strained by +2.4% and −2.4% in the plane and +0.1% along its normal", "values": {"valence_offset_eV": 1.42, "conduction_offset_eV": 0.93, "work_of_separation_J_per_m2": 0.53, "shortest_distance_across_A": 1.96, "interface_dipole_eV": -0.19, "alignment": "staggered (type II), with the lower conduction edge in MgPdF₆ and the higher valence edge in GeO₂"}, "standard_errors": {}, "definitions": {"valence_offset_eV": "The film's valence edge less the substrate's.", "conduction_offset_eV": "The film's conduction edge less the substrate's.", "work_of_separation_J_per_m2": "The energy to part the interface into two relaxed slabs, with the film still strained.", "shortest_distance_across_A": "The shortest distance between an atom of the substrate and one of the film.", "interface_dipole_eV": "How far joining raises the film's levels against the substrate's, from where a common vacuum level puts them."}, "search": ["the learned potential PET-MAD, with D3's dispersion, relaxed 32 placings, and has a work of separation of 0.53 J/m² for this one", "MgPdF₆ ends, before relaxing and in one cell of its face, in F, F₂ at 0.8 Å, MgPd at 1.6 Å, F₃ at 2.4 Å (the cut goes through a plane of F₃, and leaves it partly filled, with F)", "GeO₂ ends, before relaxing and in one cell of its face, in O, Ge at 0.9 Å, O at 1.7 Å, O at 2.2 Å"], "other_endings": [], "bonding": "shortest distance across 1.96 Å (Ge–F, the film's atom first); contacts within 1.17 times their covalent radii and 0.7 Å of both atoms' shortest: Ge–F 2.6 per nm² at 1.96 Å, O–Mg 2.6 per nm² at 2.06 Å", "structure": {"cell_A": [[5.309, 0.0, 0.0], [0.861, 7.145, 0.0], [0.0, 0.0, 51.84]], "symbols": "F F F Mg Pd F F F F F F Mg Pd F F F F F F Mg Pd F F F F F F Mg Pd F F F F F F Mg Pd F F F F F F Mg Pd F F F F F F Mg Pd F F F F F F Mg Pd F F F O Ge O O Ge O O Ge O O Ge O O Ge O O Ge O O Ge O O Ge O O Ge O O Ge O O Ge O O Ge O O Ge O O Ge O O Ge O O Ge O O Ge O O Ge O O Ge O O Ge O O Ge O O Ge O O Ge O O Ge O", "substrate_atoms": 64, "positions_from_the_learned_potential_A": [[3.67, 0.38, 6.72], [1.11, 0.43, 7.35], [3.37, 5.28, 7.66], [2.97, 3.75, 8.7], [3.54, 7.14, 8.24], [2.87, 1.85, 8.78], [5.17, 6.64, 9.21], [1.21, 4.13, 9.24], [2.53, 6.65, 9.86], [4.04, 4.17, 10.19], [5.43, 1.87, 10.11], [0.87, 7.14, 10.81], [5.71, 3.58, 10.91], [0.7, 5.33, 11.64], [2.09, 3.03, 11.61], [3.63, 0.55, 11.74], [4.82, 3.01, 12.49], [1.02, 0.54, 12.44], [3.31, 5.39, 12.55], [3.08, 3.57, 13.29], [3.52, 7.14, 13.29], [2.88, 1.75, 14.03], [5.16, 6.61, 14.11], [1.4, 4.12, 14.17], [2.54, 6.6, 14.85], [4.09, 4.11, 14.9], [5.52, 1.82, 14.99], [0.86, 7.14, 15.72], [0.43, 3.57, 15.72], [0.65, 5.33, 16.46], [2.08, 3.04, 16.54], [3.63, 0.55, 16.6], [4.77, 3.02, 17.28], [1.01, 0.53, 17.33], [3.29, 5.39, 17.42], [3.08, 3.57, 18.15], [3.52, 7.14, 18.15], [2.88, 1.75, 18.89], [5.16, 6.61, 18.97], [1.4, 4.12, 19.03], [2.54, 6.6, 19.71], [4.09, 4.11, 19.76], [5.52, 1.82, 19.85], [0.86, 7.14, 20.58], [0.43, 3.57, 20.58], [5.93, 5.32, 21.34], [2.06, 3.04, 21.44], [3.57, 0.34, 21.46], [4.71, 3.06, 22.1], [1.04, 0.57, 22.28], [2.98, 5.39, 22.57], [3.05, 3.53, 23.08], [3.54, 7.14, 23.11], [3.27, 1.7, 23.64], [5.16, 6.54, 23.97], [1.18, 2.93, 23.97], [2.7, 7.0, 24.84], [4.11, 4.13, 24.65], [4.8, 1.61, 25.54], [0.92, 6.92, 25.6], [5.63, 3.35, 25.59], [1.27, 5.0, 25.48], [1.64, 2.39, 26.55], [4.91, 4.19, 27.26], [1.35, 2.07, 45.12], [1.05, 3.54, 44.12], [2.7, 2.91, 43.34], [5.28, 2.87, 42.78], [5.24, 1.19, 41.94], [2.3, 4.32, 41.07], [1.13, 1.94, 40.61], [1.11, 3.58, 39.74], [2.57, 2.84, 38.86], [5.22, 2.84, 38.41], [5.24, 1.19, 37.54], [2.3, 4.32, 36.66], [1.13, 1.94, 36.21], [1.11, 3.58, 35.33], [2.57, 2.84, 34.46], [5.22, 2.84, 34.01], [5.24, 1.19, 33.13], [2.3, 4.32, 32.27], [1.13, 1.93, 31.8], [1.11, 3.57, 30.9], [2.63, 2.88, 30.09], [5.33, 2.89, 29.54], [5.18, 1.18, 28.79], [2.41, 4.48, 27.82], [5.18, 4.45, 45.12], [4.87, 5.92, 44.12], [1.22, 5.3, 43.34], [3.8, 5.25, 42.78], [3.76, 3.58, 41.94], [0.82, 6.7, 41.07], [4.96, 4.32, 40.61], [4.93, 5.96, 39.74], [1.08, 5.22, 38.86], [3.74, 5.22, 38.41], [3.76, 3.58, 37.54], [0.82, 6.7, 36.66], [4.96, 4.32, 36.21], [4.93, 5.96, 35.33], [1.08, 5.22, 34.46], [3.74, 5.22, 34.01], [3.76, 3.58, 33.13], [6.12, 6.7, 32.28], [4.96, 4.31, 31.81], [4.9, 5.94, 30.95], [1.11, 5.26, 30.1], [3.85, 5.29, 29.55], [3.72, 3.56, 28.62], [1.09, 6.9, 27.69], [3.7, 6.84, 45.12], [2.53, 1.15, 44.12], [4.18, 0.53, 43.34], [1.46, 0.49, 42.78], [2.28, 5.96, 41.94], [3.79, 1.94, 41.07], [3.47, 6.7, 40.61], [2.59, 1.19, 39.74], [4.05, 0.45, 38.86], [1.39, 0.45, 38.41], [2.28, 5.96, 37.54], [3.78, 1.94, 36.66], [3.47, 6.7, 36.21], [2.59, 1.19, 35.33], [4.05, 0.45, 34.46], [1.39, 0.45, 34.01], [2.28, 5.96, 33.13], [3.78, 1.94, 32.27], [3.46, 6.71, 31.81], [2.6, 1.22, 30.92], [4.11, 0.46, 30.12], [1.49, 0.51, 29.54], [2.22, 5.92, 28.8], [3.84, 1.92, 27.9]], "relaxed_positions_A": [[3.67, 0.38, 6.72], [1.11, 0.43, 7.35], [3.37, 5.28, 7.66], [2.97, 3.75, 8.7], [3.54, 7.14, 8.24], [2.87, 1.85, 8.78], [5.17, 6.64, 9.21], [1.21, 4.13, 9.24], [2.53, 6.65, 9.86], [4.04, 4.17, 10.19], [5.43, 1.87, 10.11], [0.87, 7.14, 10.81], [5.71, 3.58, 10.91], [0.7, 5.33, 11.64], [2.09, 3.03, 11.61], [3.63, 0.55, 11.74], [4.82, 3.01, 12.49], [1.02, 0.54, 12.44], [3.31, 5.39, 12.55], [3.08, 3.57, 13.29], [3.52, 7.14, 13.29], [2.88, 1.75, 14.03], [5.16, 6.61, 14.11], [1.4, 4.12, 14.17], [2.54, 6.6, 14.85], [4.09, 4.11, 14.9], [5.52, 1.82, 14.99], [0.86, 7.14, 15.72], [0.43, 3.57, 15.72], [0.65, 5.33, 16.46], [2.08, 3.04, 16.54], [3.63, 0.55, 16.6], [4.77, 3.02, 17.28], [1.01, 0.53, 17.33], [3.29, 5.39, 17.42], [3.08, 3.57, 18.15], [3.52, 7.14, 18.15], [2.88, 1.75, 18.89], [5.16, 6.61, 18.97], [1.4, 4.12, 19.03], [2.54, 6.6, 19.71], [4.09, 4.11, 19.76], [5.52, 1.82, 19.85], [0.86, 7.14, 20.58], [0.43, 3.57, 20.58], [5.94, 5.31, 21.33], [2.07, 3.05, 21.42], [3.57, 0.33, 21.45], [4.69, 3.06, 22.08], [1.05, 0.58, 22.25], [3.01, 5.4, 22.55], [3.02, 3.54, 23.1], [3.54, 7.15, 23.1], [3.26, 1.71, 23.64], [5.15, 6.56, 23.96], [1.18, 2.98, 23.9], [2.69, 7.0, 24.81], [4.1, 4.13, 24.64], [4.84, 1.62, 25.51], [0.92, 6.92, 25.63], [5.65, 3.36, 25.55], [1.27, 5.02, 25.44], [1.72, 2.44, 26.44], [4.95, 4.15, 27.23], [1.35, 2.05, 45.11], [1.04, 3.52, 44.12], [2.7, 2.9, 43.34], [5.28, 2.85, 42.77], [5.24, 1.18, 41.93], [2.3, 4.3, 41.06], [1.13, 1.92, 40.6], [1.1, 3.56, 39.73], [2.56, 2.82, 38.85], [5.22, 2.82, 38.41], [5.24, 1.18, 37.53], [2.3, 4.3, 36.65], [1.13, 1.92, 36.21], [1.1, 3.56, 35.33], [2.56, 2.82, 34.45], [5.22, 2.82, 34.0], [5.24, 1.18, 33.13], [2.3, 4.3, 32.25], [1.12, 1.92, 31.79], [1.11, 3.55, 30.9], [2.62, 2.86, 30.07], [5.34, 2.87, 29.52], [5.17, 1.16, 28.8], [2.43, 4.47, 27.79], [5.17, 4.44, 45.11], [4.87, 5.9, 44.12], [1.21, 5.28, 43.34], [3.8, 5.23, 42.77], [3.76, 3.56, 41.93], [0.82, 6.68, 41.06], [4.95, 4.3, 40.6], [4.93, 5.94, 39.73], [1.08, 5.2, 38.85], [3.73, 5.2, 38.41], [3.76, 3.56, 37.53], [0.82, 6.68, 36.65], [4.95, 4.3, 36.21], [4.93, 5.94, 35.33], [1.08, 5.2, 34.45], [3.73, 5.2, 34.0], [3.76, 3.56, 33.13], [6.11, 6.68, 32.26], [4.96, 4.29, 31.8], [4.91, 5.92, 30.95], [1.11, 5.24, 30.08], [3.86, 5.27, 29.54], [3.73, 3.53, 28.62], [1.08, 6.87, 27.68], [3.69, 6.82, 45.11], [2.53, 1.14, 44.12], [4.18, 0.51, 43.34], [1.45, 0.47, 42.77], [2.28, 5.94, 41.93], [3.78, 1.92, 41.06], [3.47, 6.68, 40.6], [2.59, 1.18, 39.73], [4.05, 0.44, 38.85], [1.39, 0.44, 38.41], [2.27, 5.94, 37.53], [3.78, 1.92, 36.65], [3.47, 6.68, 36.21], [2.59, 1.18, 35.33], [4.05, 0.44, 34.45], [1.39, 0.44, 34.0], [2.27, 5.94, 33.13], [3.78, 1.92, 32.25], [3.45, 6.69, 31.79], [2.6, 1.2, 30.92], [4.11, 0.44, 30.11], [1.49, 0.49, 29.54], [2.22, 5.9, 28.79], [3.86, 1.91, 27.87]], "largest_force_eV_per_A": 0.073}, "notes_on_the_results": {"warnings": ["Alone, the slab of MgPdF₆ has states deep in its gap, as a face that isn't fully reconstructed does. Its bare levels, the dipole and the work may therefore be far from a real surface's, and so may the line-up where the crystals hardly bond."]}, "run_times": ["structure search with the learned potential PET-MAD and D3 (136 atoms): 441 s on 16 vCPUs (AMD EPYC).", "r²SCAN+rVV10 potentials and edges of a bulk crystal in our DFT code, 2 runs (6 to 8 atoms): 4 to 14 s each on 16 vCPUs (AMD EPYC, Intel Xeon).", "HSE06 band edges of a bulk crystal in our DFT code, 2 runs (6 to 8 atoms): 5 to 21 s each on 16 vCPUs (AMD EPYC, Intel Xeon).", "r²SCAN+rVV10 relaxation of a slab in our DFT code, 3 runs (64 to 136 atoms): 66 to 873 s each on 16 vCPUs (Intel Xeon).", "r²SCAN+rVV10 single point of a slab in our DFT code, 3 runs (64 to 136 atoms): 39 to 169 s each on 16 vCPUs (Intel Xeon)."]}